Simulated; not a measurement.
{"property": "cleavage with guests", "host": "MoSi2", "host_structure": "C11b", "plane": "(0 0 1)", "guest": "Ta on Mo sites", "coverage": "2.44 per nm², which is 1 in 4 of the plane's own cells", "series": ["The cleavage of C11b MoSi2 on (0 0 1), with guests on Mo sites, 1 in 4 cells", "The cleavage of C11b MoSi2 on (0 0 1), with Ta on Mo sites"], "definition": "The guests lie in an ordered sheet at the cut. The work of separation is the energy to part the crystal at a cut, per unit area, and so is the sum of the two new faces' energies. The rigid one moves the two sides apart with no atom relaxed, and the traction is its slope with the opening. The relaxed work's change for each guest is the guest's energy on the new face less that in the crystal, which is the segregation energy in Rice and Wang's theory of embrittlement. A negative one weakens the crystal. The number of guests is fixed, as in a fast fracture, and every cell is neutral. The relaxed work takes them from their lowest form in the crystal to their lowest on a face, and the rigid one parts the crystal as it has relaxed around them. The rigid values are those of one cut. The cut one layer further along, or one that leaves the guests on the other half, can be weaker. Other defects of the same atoms in the crystal, such as an interstitial guest beside a vacancy, weren't searched, and may be lower. The z axis is the plane's normal, so a slab's upper face is (0 0 1).", "method": "r²SCAN in VASP 6.6.1 (a patched build), on 36 sites that are 11.7 Å thick, in a cell of 6.40 × 6.40 Å, with about 12.5 Å of vacuum once they're apart. The learned potential PET-MAD ranked the plane's cuts, of which r²SCAN's lowest was taken, and searched the clean faces for a reconstruction in this cell. It then relaxed the guest from the faces' outermost Mo sites, and from each sort of Mo site in the crystal, in 22 relaxations. r²SCAN relaxed the lowest forms, and every value and structure here is DFT's. In the crystal the plane's lattice and the cell's lean were held, and its height relaxed on the coarser mesh, so the traction at no opening isn't quite zero. Moments were tried with the guest in the crystal and on a face. In the guest's relaxations, the host's own atoms were given moments only on a face whose clean form has some. Proposed forms in which a layer peels off were left out, since in a metastable crystal they begin another phase. So were clean faces on which the search's heat or hard shakes had put an atom on another element's site, or sunk one metal below another, which takes diffusion. The slab's middle, with 12 of its atoms, was held as in the crystal. The rest was relaxed on 16 k-points, and the energy is on 49 k-points, with Methfessel–Paxton smearing of 0.2 eV and, where its faces differ, a dipole correction. A relaxation had that only if the slab has a gap and its two vacuum levels differ by over 1 eV. The closed cell has the same points in the plane, and its cut was opened by lengthening its third vector, with fewer points along that as it opens, which can move the curve's tail by up to 3% of the work. All values are from plane waves to 600 eV and the PAW datasets Mo_sv_GW, Si and Ta_sv_GW. Stresses were corrected for the basis's Pulay stress. Moments, parallel on each face, were tried on any d elements among the atoms that lose bonds. A magnetic state is given if it's over 4 meV lower, so where moments are just setting in, a traction can be too high by a few per cent of the peak. PBEsol, RPBE and r²SCAN+rVV10 repeated the key energies, and the traction at r²SCAN's peak, as single points on its structures, strained to their own lattices, but for r²SCAN+rVV10, which is on r²SCAN's. The other functionals had the starting moments of r²SCAN's magnetic states, and tried no others. Bader's charges are from critic2. Neighbours are listed out to 3.14 Å, or to 1.22 times the nearest one's distance if that is more, and gaps are those on the k-mesh. There is no spin–orbit coupling, zero-point motion or temperature.", "known_errors": "Values of this sort haven't been checked against measurements. In a few tests, a finer k-mesh, a thicker slab or single points in a second code, our DFT code, moved a guest's change in the relaxed work by about 0.01 eV, or under 1% of its cell's work. A harder search of 9 random cases moved none by over 0.01 eV. Those forms are included, but a face, or a guest on a site, may have a lower one too. The changes in the rigid work and the traction depend far more on the guest's form, and on how it lies to the cut: with N in AlN, two equally low forms give the first as 0.0 and −1.0 eV. ", "change_in_the_relaxed_work_eV_per_guest": {"r2SCAN": -0.31, "PBEsol": -0.29, "RPBE": -0.28, "r2SCAN+rVV10": -0.32}, "agreement_on_that_change": "The methods agree on the sign. They span 0.04 eV, or 13% of their mean size.", "change_in_the_relaxed_work_percent": {"r2SCAN": -2.5, "PBEsol": -2.2, "RPBE": -2.5, "r2SCAN+rVV10": -2.2}, "change_in_the_rigid_work_eV_per_guest": {"r2SCAN": -0.07, "PBEsol": -0.07, "RPBE": -0.07, "r2SCAN+rVV10": -0.07}, "change_in_the_peak_traction_percent": {"r2SCAN": -1.5, "PBEsol": -1.5, "RPBE": -1.4, "r2SCAN+rVV10": -1.5}, "agreement_on_the_traction's_change": "Every method is within 1.5 percentage points of zero.", "relaxed_work_of_separation_J_per_m2": {"with_guests": {"r2SCAN": 4.8, "PBEsol": 5.16, "RPBE": 4.24, "r2SCAN+rVV10": 5.35}, "clean": {"r2SCAN": 4.93, "PBEsol": 5.27, "RPBE": 4.35, "r2SCAN+rVV10": 5.48}}, "peak_traction_GPa": {"with_guests": {"r2SCAN": 34.8, "PBEsol": 35.3, "RPBE": 31.7, "r2SCAN+rVV10": 35.8}, "clean": {"r2SCAN": 35.4, "PBEsol": 35.8, "RPBE": 32.2, "r2SCAN+rVV10": 36.3}}, "cut": {"bonds_broken_in_the_cell": "8 Mo–Si of 2.62 Å, 16 Si–Si of 2.63 Å", "outermost_atoms": "4 Si on both faces", "gap_between_its_atomic_planes_ang": 1.33}, "perfect_crystal_r2SCAN": {"space_group": "I4/mmm (139)", "conventional_cell_to_which_the_indices_refer": {"a_ang": 3.202, "c_ang": 7.817}, "atoms": [{"element": "Si", "neighbours_ang": "1 Si at 2.575, 4 Mo at 2.605, 1 Mo at 2.621, 4 Si at 2.628", "bader_charge_e": -0.05}, {"element": "Mo", "neighbours_ang": "8 Si at 2.605, 2 Si at 2.621", "bader_charge_e": 0.09}]}, "guest_in_the_crystal_r2SCAN": {"distance_from_the_cut's_middle_ang": 1.98, "neighbours_ang": "10 Si at 2.632, 4 Mo at 3.202", "bader_charge_e": 0.8, "expansion_along_the_normal_ang": 0.05, "starts_on_the_coarser_mesh": [{"start": "one of the search's", "ended": "as the one given"}], "structure": {"cell_ang": [[6.404, 0.0, 0.0], [0.0, 6.404, 0.0], [-1.601, -1.601, 11.774]], "atoms_ang": ["Si 0.000 0.000 0.678", "Mo 1.604 -1.598 1.972", "Si 0.000 0.000 3.257", "Si 1.601 -1.601 4.587", "Mo 3.199 -3.199 5.878", "Si 1.601 -1.601 7.171", "Si 3.189 -3.190 8.502", "Si 3.190 -3.189 11.121", "Si 0.000 3.202 0.676", "Mo 1.604 1.598 1.971", "Si 0.000 3.202 3.253", "Si 1.601 1.601 4.592", "Mo 3.199 -0.003 5.878", "Si 1.601 1.601 7.171", "Si 3.190 -0.012 8.502", "Mo 4.803 -1.601 9.811", "Si 3.190 -0.012 11.122", "Si 3.202 0.000 0.678", "Mo 4.800 -1.598 1.971", "Si 3.202 0.000 3.262", "Si 4.803 -1.601 4.592", "Mo 6.407 -3.199 5.877", "Si 4.803 -1.601 7.171", "Si 6.416 -3.190 8.501", "Mo 8.005 -4.803 9.811", "Si 6.416 -3.190 11.121", "Si 3.202 3.202 0.678", "Mo 4.800 1.598 1.972", "Si 3.202 3.202 3.257", "Si 4.803 1.601 4.596", "Mo 6.407 -0.003 5.878", "Si 4.803 1.601 7.173", "Si 6.416 -0.013 8.502", "Mo 8.005 -1.601 9.811", "Si 6.417 -0.012 11.121", "Ta 4.803 -4.803 9.811"]}}, "guest_on_a_face_r2SCAN": {"face": "upper", "height_over_the_host's_outermost_atom_ang": -1.0, "neighbours_ang": "4 Si at 2.572, 4 Si at 2.714, 1 Si at 2.822", "bader_charge_e": 0.93, "work_function_eV": {"upper_face": 4.35, "lower_face": 4.59}, "starts_on_the_coarser_mesh": [{"start": "one of the search's", "ended": "as the one given"}], "structure": {"cell_ang": [[6.404, 0.0, 0.0], [0.0, 6.404, 0.0], [0.0, 0.0, 22.9]], "atoms_ang": ["Si 0.001 -0.001 6.353", "Mo 1.602 -1.602 7.573", "Si 0.003 -0.002 8.842", "Si 1.602 -1.602 10.159", "Mo 3.203 -3.203 11.446", "Si 1.602 -1.602 12.734", "Si 3.208 -3.207 14.050", "Si 3.130 -3.129 16.558", "Si 0.001 3.201 6.353", "Mo 1.602 1.600 7.577", "Si 0.003 3.203 8.842", "Si 1.602 1.600 10.159", "Mo 3.203 -0.001 11.446", "Si 1.602 1.600 12.734", "Si 3.208 0.004 14.050", "Mo 4.804 -1.602 15.288", "Si 3.130 -0.074 16.558", "Si 3.203 -0.001 6.353", "Mo 4.804 -1.602 7.577", "Si 3.202 -0.002 8.842", "Si 4.804 -1.602 10.159", "Mo 6.405 -3.203 11.446", "Si 4.804 -1.602 12.734", "Si 6.401 -3.207 14.050", "Mo 8.006 -4.804 15.288", "Si 6.479 -3.129 16.558", "Si 3.203 3.201 6.353", "Mo 4.804 1.600 7.580", "Si 3.202 3.203 8.842", "Si 4.804 1.600 10.159", "Mo 6.405 -0.001 11.446", "Si 4.804 1.600 12.734", "Si 6.401 0.004 14.050", "Mo 8.006 -1.602 15.323", "Si 6.479 -0.074 16.558", "Ta 4.804 -4.804 15.556"]}}, "clean_slab_r2SCAN": {"work_function_eV": 4.6, "largest_move_from_the_crystal's_sites_ang": 0.11}, "rigid_opening_with_guests_r2SCAN": {"columns": ["opening_ang", "energy_J_per_m2", "traction_GPa"], "rows": ["0 | 0.0 | -0.27", "0.25 | 0.39 | 26.9", "0.45 | 1.012 | 33.9", "0.58 | 1.46 | 34.8", "0.65 | 1.704 | 34.6", "0.9 | 2.533 | 31.3", "1.4 | 3.81 | 18.9", "2.2 | 4.655 | 5.13", "apart | 5.014 | –"]}, "rigid_opening_clean_r2SCAN": {"columns": ["opening_ang", "energy_J_per_m2", "traction_GPa"], "rows": ["0 | 0.0 | 0.0", "0.25 | 0.401 | 27.4", "0.45 | 1.034 | 34.5", "0.58 | 1.489 | 35.4", "0.65 | 1.736 | 35.1", "0.9 | 2.577 | 31.8", "1.4 | 3.857 | 18.7", "2.2 | 4.687 | 5.09", "apart | 5.039 | –"]}, "run_times": ["r²SCAN relaxation of the crystal, in VASP (3 atoms): 440 s on 16 vCPUs (AMD EPYC).", "a search of cuts and their faces on the learned potential PET-MAD (9 atoms): 59 s on 16 vCPUs (Intel Xeon).", "r²SCAN relaxation of a slab, in VASP (9 atoms): 159 s on 16 vCPUs (Intel Xeon).", "r²SCAN trial of moments, in VASP (9 atoms): 284 s on 16 vCPUs (AMD EPYC).", "r²SCAN relaxation of a slab, from a shake, in VASP (9 atoms): 330 s on 16 vCPUs (AMD EPYC).", "a search of faces in a wider cell on the learned potential PET-MAD (36 atoms): 459 s on 16 vCPUs (AMD EPYC).", "r²SCAN relaxation of a slab, in VASP, 2 runs (36 atoms): 299 to 857 s each on 32 vCPUs (AMD EPYC).", "r²SCAN trial of moments, in VASP, 3 runs (36 atoms): 642 to 1,728 s each on 32 vCPUs (AMD EPYC).", "r²SCAN relaxation of a slab, from a shake, in VASP (36 atoms): 1,895 s on 32 vCPUs (AMD EPYC).", "a search of a guest's sites on the learned potential PET-MAD (36 atoms): 94 s on 16 vCPUs (Intel Xeon).", "r²SCAN single point of the closed cell, in VASP, 3 runs (36 atoms): 225 to 655 s each on 32 vCPUs (AMD EPYC, Intel Xeon).", "r²SCAN single point of a slab, in VASP, 4 runs (36 atoms): 482 to 2,821 s each on 32 vCPUs (AMD EPYC, Intel Xeon).", "r²SCAN single point of a partly opened cut, in VASP, 14 runs (36 atoms): 541 to 1,224 s each on 32 vCPUs (AMD EPYC, Intel Xeon).", "PBEsol relaxation of the crystal, in VASP (3 atoms): 74 s on 16 vCPUs (AMD EPYC).", "PBEsol single point of the closed cell, in VASP, 2 runs (36 atoms): 348 to 387 s each on 32 vCPUs (AMD EPYC, Intel Xeon).", "PBEsol single point of a slab, in VASP, 4 runs (36 atoms): 273 to 622 s each on 32 vCPUs (AMD EPYC, Intel Xeon).", "PBEsol single point of a partly opened cut, in VASP, 2 runs (36 atoms): 374 to 488 s each on 32 vCPUs (AMD EPYC).", "RPBE relaxation of the crystal, in VASP (3 atoms): 117 s on 16 vCPUs (AMD EPYC).", "RPBE single point of the closed cell, in VASP, 2 runs (36 atoms): 337 to 456 s each on 32 vCPUs (AMD EPYC).", "RPBE single point of a slab, in VASP, 4 runs (36 atoms): 384 to 747 s each on 32 vCPUs (AMD EPYC, Intel Xeon).", "RPBE single point of a partly opened cut, in VASP, 2 runs (36 atoms): 376 to 805 s each on 32 vCPUs (AMD EPYC, Intel Xeon).", "r²SCAN+rVV10 single point of the closed cell, in VASP, 2 runs (36 atoms): 371 to 390 s each on 32 vCPUs (AMD EPYC, Intel Xeon).", "r²SCAN+rVV10 single point of a slab, in VASP, 4 runs (36 atoms): 496 to 744 s each on 32 vCPUs (AMD EPYC, Intel Xeon).", "r²SCAN+rVV10 single point of a partly opened cut, in VASP, 2 runs (36 atoms): 819 to 942 s each on 32 vCPUs (AMD EPYC, Intel Xeon).", "r²SCAN relaxation of the crystal with its guest, in VASP (36 atoms): 531 s on 32 vCPUs (Intel Xeon)."]}